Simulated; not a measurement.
{"material": "P-3m1 CaZn₂P₂(0001) on P6₃/mmc InSe(0001)", "family": "junctions of semiconductors and insulators", "design": {"substrate": "InSe", "film": "CaZn2P2", "fit": 1}, "method": "One abrupt interface between two stoichiometric slabs in vacuum, at 0 K, with the film strained to the substrate. Indices are on the axes of each space group's standard setting. Each crystal was relaxed beforehand in r²SCAN+rVV10 in VASP. The learned potential PET-MAD ranked its faces and endings, and with D3 chose the arrangement, and but for magnetic metals and some other magnets set the film's thinning and inner displacements and each slab's far face, which DFT holds as they are. r²SCAN+rVV10 in our DFT code (PAW, 480 eV, dipole correction) relaxed up to 6 Å on each side of the interface, and the same atoms of each slab alone, for up to three pairs of endings. The values are those of the pair with the highest work of separation less the cost of its two cuts, which is the potential's less what the bare slabs gain in DFT. Band edges are those of the unstrained bulk crystals in HSE06, plus any spin–orbit shift from r²SCAN in VASP, lined up by the atoms' potentials in each slab's middle, and followed to the interface along any field there.", "check_against_measurements": {"summary": "The valence offsets were compared with published measurements on 103 pairs, whatever face was measured, and the conduction offsets on 40, many of them derived from measured gaps. They were 0.91 and 0.93 eV off (root mean square). Half of the valence offsets were within 0.38 eV, but 19 missed by over 1 eV, and the worst by 3.9 eV. Sorted afterwards, those with a face that is said to be made neutral by a partly filled plane, or with a warning of a field, did no better than predicting no change, and those with a gap of over 6 eV were about 1.2 eV off. The work and the dipole are unchecked. About a fifth of the library was added after this comparison: most of its magnets, ordered alloys and semimetals, every crystal of over 24 atoms, and those with Pr, Nd or a noble gas.", "properties": {"valence offset": {"bar": "missed, with a mean error in a change of 0.92 eV, against a bar of 0.35 and 1.76 for predicting no change", "least_change_taken_as_resolved": "0.95 eV"}, "conduction offset": {"bar": "missed, with a mean error in a change of 0.70 eV, against a bar of 0.35 and 1.42 for predicting no change", "least_change_taken_as_resolved": "0.95 eV"}}}, "warnings": ["Nothing tests how far the two crystals would react in time, or whether this interface could be grown. Other faces, endings or oxygen contents can give very different values."], "caution": "Some of these results are doubtful; see the notes after them.", "substrate": {"formula": "InSe", "space_group": "P6_3/mmc", "lattice_lengths_A": [4.026, 4.026, 16.911], "face": "(0001)", "cells_in_the_ending": 1, "outer_planes_before_relaxing": "Se, In at 1.3 Å", "on_the_relaxed_bare_face": "each element's outermost atom lies at a depth of 0.0 Å for Se and 1.3 Å for In", "hse06_gap_eV": 1.12, "r2scan_rvv10_gap_without_spin_orbit_coupling_eV": 0.81, "spin_orbit_coupling_included": true, "bare_ionisation_energy_eV": 5.69, "bare_electron_affinity_eV": 4.57}, "film": {"formula": "CaZn2P2", "space_group": "P-3m1", "lattice_lengths_A": [4.004, 4.004, 6.79], "face": "(0001)", "cells_in_the_ending": 1, "outer_planes_before_relaxing": "Zn, P at 0.7 Å, Ca at 2.5 Å", "on_the_relaxed_bare_face": "each element's outermost atom lies at a depth of 0.0 Å for Zn, 0.3 Å for P and 2.2 Å for Ca", "note": "The lattice lengths are the unstrained crystal's, and the bare levels the strained film's.", "hse06_gap_eV": 1.5, "r2scan_rvv10_gap_without_spin_orbit_coupling_eV": 1.08, "spin_orbit_coupling_included": true, "bare_ionisation_energy_eV": 4.85, "bare_electron_affinity_eV": 3.35}, "fit": "1 cell of CaZn₂P₂(0001) on 1 of InSe(0001), with [1-210] along [11-20], in 14.0 Å² and 32 atoms; the film is strained by +0.5% and +0.5% in the plane and −0.2% along its normal", "values": {"valence_offset_eV": 1.39, "conduction_offset_eV": 1.77, "work_of_separation_J_per_m2": 0.45, "shortest_distance_across_A": 2.75, "interface_dipole_eV": 0.55, "alignment": "a broken gap (type III), with the lower conduction edge in InSe and the higher valence edge in CaZn₂P₂"}, "standard_errors": {"valence_offset_eV": 0.2, "conduction_offset_eV": 0.2, "interface_dipole_eV": 0.2}, "definitions": {"valence_offset_eV": "The film's valence edge less the substrate's.", "conduction_offset_eV": "The film's conduction edge less the substrate's.", "work_of_separation_J_per_m2": "The energy to part the interface into two relaxed slabs, with the film still strained.", "shortest_distance_across_A": "The shortest distance between an atom of the substrate and one of the film.", "interface_dipole_eV": "How far joining raises the film's levels against the substrate's, from where a common vacuum level puts them.", "standard_errors": "Rough allowances for tied endings, a field in a slab, charge in r²SCAN's bands or a semimetal's gap on the k-mesh. They aren't statistical, and leave out the method's own error."}, "search": ["the learned potential PET-MAD, with D3's dispersion, relaxed 32 placings, and has a work of separation of 0.66 J/m² for this one", "InSe ends, before relaxing and in one cell of its face, in Se, In at 1.3 Å", "CaZn₂P₂ ends, before relaxing and in one cell of its face, in Zn, P at 0.7 Å, Ca at 2.5 Å"], "other_endings": [], "bonding": "shortest distance across 2.75 Å (Zn–Se, the film's atom first); contacts within 1.17 times their covalent radii and 0.7 Å of both atoms' shortest: Zn–Se 7.1 per nm² at 2.75 Å", "structure": {"cell_A": [[4.026, 0.0, 0.0], [-2.013, 3.486, 0.0], [0.0, 0.0, 64.0]], "symbols": "Se In In Se Se In In Se Se In In Se Zn P Ca P Zn Zn P Ca P Zn Zn P Ca P Zn Zn P Ca P Zn", "substrate_atoms": 12, "positions_from_the_learned_potential_A": [[0.01, 2.33, 7.09], [2.02, 1.17, 8.36], [2.01, 1.16, 11.16], [0.0, 2.32, 12.43], [2.01, 1.16, 15.56], [0.0, 2.32, 16.83], [0.0, 2.32, 19.62], [2.01, 1.16, 20.88], [0.0, 2.32, 24.01], [2.01, 1.16, 25.27], [2.02, 1.15, 28.07], [0.0, 2.31, 29.35], [1.99, 3.48, 56.91], [-0.02, 2.32, 56.56], [1.99, 1.16, 54.65], [1.99, 3.48, 52.89], [-0.02, 2.32, 52.19], [1.99, 3.48, 50.39], [-0.02, 2.32, 49.68], [1.99, 1.16, 47.9], [1.99, 3.48, 46.12], [-0.02, 2.32, 45.41], [1.99, 3.48, 43.61], [-0.02, 2.32, 42.91], [1.99, 1.16, 41.12], [1.99, 3.48, 39.34], [-0.02, 2.32, 38.64], [1.99, 3.48, 36.83], [-0.02, 2.32, 36.16], [1.99, 1.16, 34.34], [1.99, 3.48, 32.57], [-0.02, 2.32, 32.03]], "relaxed_positions_A": [[0.01, 2.33, 7.09], [2.02, 1.17, 8.36], [2.01, 1.16, 11.16], [0.0, 2.32, 12.43], [2.01, 1.16, 15.56], [0.0, 2.32, 16.83], [0.0, 2.32, 19.62], [2.01, 1.16, 20.88], [0.0, 2.32, 24.01], [2.01, 1.16, 25.28], [2.01, 1.16, 28.07], [-0.0, 2.32, 29.33], [1.99, 3.48, 56.93], [-0.02, 2.32, 56.58], [2.0, 1.16, 54.68], [2.0, 3.48, 52.91], [-0.02, 2.32, 52.22], [2.0, 3.48, 50.42], [-0.02, 2.32, 49.71], [2.0, 1.16, 47.93], [2.0, 3.48, 46.15], [-0.02, 2.32, 45.44], [2.0, 3.48, 43.64], [-0.02, 2.32, 42.94], [2.0, 1.16, 41.15], [2.0, 3.48, 39.37], [-0.02, 2.32, 38.67], [2.0, 3.48, 36.86], [-0.02, 2.32, 36.17], [2.0, 1.16, 34.39], [2.0, 3.48, 32.53], [-0.02, 2.32, 32.08]], "largest_force_eV_per_A": 0.017}, "notes_on_the_results": {"warnings": ["In r²SCAN's narrower gaps the two crystals' bands overlap, so charge that passes between them may make the offsets too small."]}, "run_times": ["structure search with the learned potential PET-MAD and D3 (32 atoms): 82 s on 16 vCPUs (AMD EPYC).", "r²SCAN+rVV10 potentials and edges of a bulk crystal in our DFT code, 2 runs (5 to 8 atoms): 6 to 8 s each on 16 vCPUs (AMD EPYC, Intel Xeon).", "HSE06 band edges of a bulk crystal in our DFT code, 2 runs (5 to 8 atoms): 8 to 14 s each on 16 vCPUs (AMD EPYC, Intel Xeon).", "r²SCAN+rVV10 relaxation of a slab in our DFT code, 3 runs (12 to 32 atoms): 27 to 180 s each on 16 vCPUs (AMD EPYC, Intel Xeon).", "r²SCAN+rVV10 single point of a slab in our DFT code, 3 runs (12 to 32 atoms): 9 to 33 s each on 16 vCPUs (AMD EPYC, Intel Xeon)."]}